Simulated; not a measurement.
{"formula": "Ba6PS2At3", "space_group": "C2/m", "property": "plasma frequency and Fermi velocity", "method": {"name": "r²SCAN+rVV10", "program": "The DFT code and BoltzTraP2 26.3.1", "known_error": "In our tests on 28 metals, its plasma frequencies missed the measured ones by 13% in the median and were mostly too high, most of all in the magnets Fe and FeSn, at 1.7 and 2.6 times the measured."}, "notes": ["BoltzTraP2 interpolated the bands from 129 irreducible k-points. The sums over the Fermi surface are at 300 K, without spin–orbit coupling. The plasma frequency is Drude's, unscreened. All electrons are taken to have one mean free path λ, which isn't calculated. Correlations that make electrons heavier are left out.", "The remaining notes are on the crystal's structure and ground state.", "Nearly all the compounds of At from which the hull is built are copies of like elements' compounds, so a missing competing phase is likelier than usual.", "Spin–orbit coupling, left out unless a result names it, is strong in At. In our r²SCAN tests it raised four astatides' formation energies by 0.2 eV per At atom, lowered KAtF₄'s by as much, and narrowed the astatides' gaps by up to 0.9 eV."], "structure": {"cell": {"a": 8.028, "b": 13.916, "c": 8.748, "beta": 107.83}, "sites": [["Ba", "4i", 0.2653, 0, 0.7997], ["Ba", "8j", 0.2327, 0.166, 0.2003], ["P", "2a", 0, 0, 0], ["S", "4g", 0, 0.3334, 0], ["At", "2d", 0, 0.5, 0.5], ["At", "4h", 0, 0.1664, 0.5]], "relaxed_in": "r²SCAN+rVV10", "starting_structure": "a guess, made by putting other elements into another crystal's structure, with its cell estimated from like compounds, by learned potentials and a fit to DFT's volumes"}, "values": {"plasma_frequency_eV": 2.59, "rms_fermi_velocity_1e5_m_per_s": 4.77, "resistivity_times_mean_free_path_1e-16_ohm_m2": 36.5, "lowest_plasma_frequency_eV": 1.93, "highest_plasma_frequency_eV": 2.9, "resistivity_times_mean_free_path_along_best_axis_1e-16_ohm_m2": 29.9, "resistivity_times_mean_free_path_along_worst_axis_1e-16_ohm_m2": 58.5}, "ground_state": {"method": "r²SCAN+rVV10", "program": "dft", "energy_above_hull_meV_per_atom": 0, "magnetic_order": "none"}, "notes_on_the_results": {"notes": ["The plasma frequency is 2.90 eV along b, 2.84 at 6° from a and 1.93 at 6° from the normal to the ab plane, with a root mean square of 2.59. On their own k-mesh, these sums have 0.44 states per eV and atom at the Fermi level.", "The resistivity times λ is 29.9 × 10⁻¹⁶ Ω m² along b, 31.5 at 5° from a and 58.5 at 5° from the normal to the ab plane, with a harmonic mean of 36.5."]}, "run_times": {"this_property": ["r²SCAN+rVV10 single point with band energies, 3 runs (12 atoms, 100 k-points): from 37 s (bands at 55 k-points) to 2.6 min (bands at 320 k-points) on 16 vCPUs (Intel Xeon), summing to 4.1 min.", "BoltzTraP2, band interpolation and Boltzmann transport, 2 runs (12 atoms, 3 bands): 3 s (55 irreducible k-points) and 3 s (129 irreducible k-points) on 4 vCPUs (AMD EPYC).", "Together these used 66 vCPU-minutes."]}}